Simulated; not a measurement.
{"material": "P6₃/mmc Ti₂AlN(0001) on C2/c LaNbO₄(22-1)", "family": "metals on semiconductors and insulators", "design": {"substrate": "LaNbO4", "film": "Ti2AlN", "fit": 1}, "method": "One abrupt interface between two stoichiometric slabs in vacuum, at 0 K, with the film strained to the substrate. Indices are on the axes of each space group's standard setting. Each crystal was relaxed beforehand in r²SCAN+rVV10 in VASP. The learned potential PET-MAD ranked its faces and endings, and with D3 chose the arrangement, and but for magnetic metals and some other magnets set the film's thinning and inner displacements and each slab's far face, which DFT holds as they are. r²SCAN+rVV10 in our DFT code (PAW, 480 eV, dipole correction) relaxed up to 6 Å on each side of the interface, and the same atoms of each slab alone, for up to three pairs of endings. The values are those of the pair with the highest work of separation less the cost of its two cuts, which is the potential's less what the bare slabs gain in DFT. Band edges are those of the unstrained bulk crystals in HSE06, plus any spin–orbit shift from r²SCAN in VASP, lined up by the atoms' potentials in each slab's middle, and followed to the interface along any field there.", "check_against_measurements": {"summary": "The barriers were compared with published measurements on 249 pairs, whatever face was measured and with a pair's two barriers related by its measured gap, and were 0.45 eV off for electrons and 0.53 for holes (root mean square), with the largest misses on wide gaps. Their differences between two substrates under one metal beat predicting none, though for electrons only narrowly without the gaps of over 5 eV, but those between two metals on one substrate didn't: they were 0.44 eV off against 0.38, though 70% of those measured at 0.2 eV or more had the right sign. The works were compared with those of 62 pairs, mostly from liquid drops on ceramics or glass and then raised by 28% (the median by which the solid metals' calculated surface energies exceed their liquids' measured surface tensions), and were 0.76 J/m² too high on average, most of all on nitrides, SiC and diamond, and their differences were worse than predicting none (1.04 against 0.54 J/m²). The dipole is unchecked. Where two metals' barriers were calculated to differ by 0.65 eV or more, the measured difference was typically a third of that, so a ranking of metals is the calculation's, and may not hold in real contacts. The 25 electron barriers that were calculated at 0.6 eV or less, with 1.5 eV or more for holes, were 0.5 eV too low on average. About a fifth of the library was added after this comparison: most of its magnets, ordered alloys and semimetals, every crystal of over 24 atoms, and those with Pr, Nd or a noble gas. Eleven electron barriers with those metals, seven of them Cr's, were then 0.77 eV off, or 0.43 without Cr on BN, which was 2.2 eV too low. Three more were stopped unfinished.", "properties": {"electron barrier": {"bar": "missed, with an error in a change of substrate of 0.63 eV, against a bar of 0.40 and 1.31 for predicting no change", "least_change_taken_as_resolved": "0.65 eV"}, "hole barrier": {"bar": "missed, with an error in a change of substrate of 0.80 eV, against a bar of 0.40 and 1.71 for predicting no change", "least_change_taken_as_resolved": "0.8 eV"}}, "failed": {"a barrier's change between two metals on one substrate": "an error of 0.44 eV, against a bar of 0.40 and 0.38 for predicting no change", "work of separation": "an error in a change of 1.04 J/m², against a bar of 0.45 and 0.54 for predicting no change"}}, "known_limit": "Against measurements of liquid metals on crystals with a gap, this method's works of separation did worse than predicting no change. They are those of ideal, clean faces, and can be many times the measured ones, above all on diamond, SiC and nitrides. Our DFT code often warns that a k-mesh, which is shifted off Γ, lacks the crystal's symmetry. For 107 bulk crystals with that warning, the HSE06 gaps were within 0.1 eV of VASP's. Its effect on the slabs is untested.", "warnings": ["Nothing tests how far the two crystals would react in time, or whether this interface could be grown. Other faces, endings or oxygen contents can give very different values."], "caution": "Some of these results are doubtful; see the notes after them.", "substrate": {"formula": "LaNbO4", "space_group": "C2/c", "lattice_lengths_A": [7.321, 11.467, 5.193], "face": "(22-1)", "cells_in_the_ending": 1, "outer_planes_before_relaxing": "O, O₃ at 1.1 Å, La₂Nb₂ at 1.7 Å, O₃ at 2.3 Å (the cut goes through a plane of O₂, and leaves it partly filled, with O)", "on_the_relaxed_bare_face": "each element's outermost atom lies at a depth of 0.0 Å for O, 1.6 Å for Nb and 1.7 Å for La", "hse06_gap_eV": 5.26, "r2scan_rvv10_gap_without_spin_orbit_coupling_eV": 4.21, "spin_orbit_coupling_included": true, "bare_ionisation_energy_eV": 7.67, "bare_electron_affinity_eV": 2.41}, "film": {"formula": "Ti2AlN", "space_group": "P6_3/mmc", "lattice_lengths_A": [2.975, 2.975, 13.605], "face": "(0001)", "cells_in_the_ending": 1, "outer_planes_before_relaxing": "Ti, N at 1.2 Å, Ti at 2.3 Å", "on_the_relaxed_bare_face": "each element's outermost atom lies at a depth of 0.0 Å for Ti, 1.1 Å for N and 4.5 Å for Al", "note": "The lattice lengths are the unstrained crystal's, and the bare levels the strained film's.", "bare_work_function_eV": 4.87}, "fit": "14 cells of Ti₂AlN(0001) on 2 of LaNbO₄(22-1), with [5-4-10] along [102], in 107.1 Å² and 256 atoms; the film is strained by +1.8% and −1.9% in the plane and +0.1% along its normal", "values": {"electron_barrier_eV": 1.11, "hole_barrier_eV": 4.15, "work_of_separation_J_per_m2": 2.6, "shortest_distance_across_A": 1.98, "interface_dipole_eV": 1.34}, "standard_errors": {}, "definitions": {"electron_barrier_eV": "The substrate's conduction edge less the Fermi level.", "hole_barrier_eV": "The Fermi level less the substrate's valence edge.", "work_of_separation_J_per_m2": "The energy to part the interface into two relaxed slabs, with the film still strained.", "shortest_distance_across_A": "The shortest distance between an atom of the substrate and one of the film.", "interface_dipole_eV": "How far joining raises the film's levels against the substrate's, from where a common vacuum level puts them."}, "search": ["the learned potential PET-MAD, with D3's dispersion, relaxed 32 placings of 2 pairs of endings, and has a work of separation of 2.87 J/m² for this one", "LaNbO₄ ends, before relaxing and in one cell of its face, in O, O₃ at 1.1 Å, La₂Nb₂ at 1.7 Å, O₃ at 2.3 Å (the cut goes through a plane of O₂, and leaves it partly filled, with O)", "Ti₂AlN ends, before relaxing and in one cell of its face, in Ti, N at 1.2 Å, Ti at 2.3 Å"], "other_endings": [], "bonding": "shortest distance across 1.98 Å (Ti–O, the film's atom first); contacts within 1.17 times their covalent radii and 0.7 Å of both atoms' shortest: Ti–O 18.7 per nm² at 1.98–2.48 Å, Ti–Nb 0.9 per nm² at 2.77 Å, Ti–La 0.9 per nm² at 3.25 Å", "structure": {"cell_A": [[-0.288, 7.874, 0.0], [-13.605, 0.0, 0.0], [0.0, 0.0, 44.8]], "symbols": "O O O O Nb La La Nb O O O O O O O O Nb La La Nb O O O O O O O O Nb La La Nb O O O O O O O O Nb La La Nb O O O O O O O O Nb La La Nb O O O O O O O O Nb La La Nb O O O O O O O O Nb La La Nb O O O O O O O O Nb La La Nb O O O O O O O O Nb La La Nb O O O O O O O O Nb La La Nb O O O O O O O O Nb La La Nb O O O O O O O O Nb La La Nb O O O O Al Ti N Ti Al Ti N Ti Al Ti N Ti Al Ti N Ti Al Ti N Ti Al Ti N Ti Al Ti N Ti Al Ti N Ti Al Ti N Ti Al Ti N Ti Al Ti N Ti Al Ti N Ti Al Ti N Ti Al Ti N Ti Al Ti N Ti Al Ti N Ti Al Ti N Ti Al Ti N Ti Al Ti N Ti Al Ti N Ti Al Ti N Ti Al Ti N Ti Al Ti N Ti Al Ti N Ti Al Ti N Ti Al Ti N Ti Al Ti N Ti Al Ti N Ti", "substrate_atoms": 144, "positions_from_the_learned_potential_A": [[-4.93, 7.77, 6.85], [-6.51, 2.49, 7.77], [-1.95, 0.4, 7.94], [-2.26, 3.75, 8.09], [-1.34, 2.11, 8.46], [-4.64, 3.86, 8.55], [-1.35, 6.08, 8.58], [-4.56, 7.87, 8.55], [-3.71, 6.15, 8.95], [-3.88, 1.81, 9.22], [-6.31, 7.46, 9.25], [-6.63, 4.46, 9.85], [-1.11, 1.82, 10.29], [-1.77, 6.43, 10.83], [-4.07, 4.32, 10.88], [-4.3, 7.76, 11.21], [-3.5, 6.07, 11.46], [-6.5, 0.21, 11.54], [-3.1, 2.14, 11.64], [-6.43, 4.14, 11.68], [-5.61, 2.46, 12.06], [-5.85, 5.86, 12.26], [-1.36, 3.86, 12.28], [-1.67, 0.62, 12.97], [-3.27, 5.84, 13.27], [-3.59, 2.64, 13.96], [-5.88, 0.58, 13.98], [-6.15, 4.03, 14.2], [-5.32, 2.33, 14.53], [-1.83, 4.3, 14.63], [-5.22, 6.27, 14.69], [-1.44, 0.37, 14.8], [-0.9, 6.55, 15.12], [-0.88, 2.12, 15.35], [-3.17, 0.06, 15.36], [-3.78, 4.73, 16.05], [-5.09, 2.08, 16.35], [-5.7, 6.76, 17.04], [-1.19, 4.69, 17.06], [-1.17, 0.27, 17.28], [-0.64, 6.44, 17.61], [-3.66, 0.54, 17.71], [-0.24, 2.51, 17.77], [-3.55, 4.49, 17.88], [-2.73, 2.79, 18.2], [-3.0, 6.24, 18.43], [-5.29, 4.17, 18.44], [-5.61, 0.97, 19.13], [-0.4, 6.2, 19.43], [-0.77, 3.02, 20.12], [-3.07, 0.9, 20.16], [-3.33, 4.38, 20.38], [-2.49, 2.68, 20.64], [-5.86, 4.66, 20.79], [-2.28, 6.6, 20.84], [-5.36, 0.72, 20.93], [-4.81, 6.85, 21.37], [-4.87, 2.46, 21.5], [-0.25, 0.38, 21.48], [-1.03, 4.99, 22.37], [-2.26, 2.39, 22.47], [-2.76, 7.22, 23.24], [-5.18, 4.98, 23.32], [-5.22, 0.53, 23.42], [-4.53, 6.8, 23.5], [-0.65, 1.06, 23.71], [-4.16, 2.82, 23.85], [-0.2, 4.95, 24.1], [-6.47, 2.79, 24.32], [-7.52, 6.34, 25.37], [-2.72, 4.45, 25.39], [-4.61, 6.71, 25.48], [-11.73, 7.77, 6.85], [-13.31, 2.49, 7.77], [-8.76, 0.4, 7.94], [-9.07, 3.75, 8.09], [-8.14, 2.11, 8.46], [-11.44, 3.86, 8.55], [-8.16, 6.08, 8.58], [-11.37, 7.87, 8.55], [-10.51, 6.15, 8.95], [-10.69, 1.81, 9.22], [-13.11, 7.46, 9.25], [-13.43, 4.46, 9.85], [-7.91, 1.82, 10.29], [-8.57, 6.43, 10.83], [-10.87, 4.32, 10.88], [-11.1, 7.76, 11.21], [-10.31, 6.07, 11.46], [-13.3, 0.21, 11.54], [-9.91, 2.14, 11.64], [-13.24, 4.14, 11.68], [-12.41, 2.46, 12.06], [-12.66, 5.86, 12.26], [-8.16, 3.86, 12.28], [-8.47, 0.62, 12.97], [-10.07, 5.84, 13.27], [-10.39, 2.64, 13.96], [-12.68, 0.58, 13.98], [-12.95, 4.03, 14.2], [-12.13, 2.33, 14.53], [-8.64, 4.3, 14.63], [-12.02, 6.27, 14.69], [-8.24, 0.37, 14.8], [-7.7, 6.55, 15.12], [-7.69, 2.12, 15.35], [-9.97, 0.06, 15.36], [-10.59, 4.73, 16.05], [-11.89, 2.08, 16.35], [-12.51, 6.76, 17.04], [-7.99, 4.69, 17.06], [-7.97, 0.27, 17.28], [-7.44, 6.44, 17.61], [-10.46, 0.54, 17.71], [-7.04, 2.51, 17.77], [-10.35, 4.49, 17.88], [-9.53, 2.79, 18.2], [-9.8, 6.24, 18.43], [-12.09, 4.17, 18.44], [-12.41, 0.97, 19.13], [-7.21, 6.2, 19.43], [-7.54, 3.05, 20.1], [-9.81, 0.92, 20.13], [-10.06, 4.42, 20.36], [-9.29, 2.69, 20.63], [-12.59, 4.69, 20.78], [-9.2, 6.61, 20.9], [-12.1, 0.72, 20.93], [-11.65, 6.88, 21.03], [-11.51, 2.56, 21.38], [-7.09, 0.38, 21.47], [-7.69, 5.31, 22.47], [-8.93, 2.46, 22.46], [-9.82, 7.29, 23.17], [-11.97, 5.1, 23.27], [-11.87, 0.91, 23.33], [-11.47, 7.1, 24.12], [-7.69, 0.75, 23.77], [-10.82, 3.06, 23.74], [-7.25, 4.58, 24.2], [-12.98, 3.29, 25.13], [-13.63, 6.86, 24.41], [-8.64, 3.43, 25.3], [-10.41, 5.62, 25.46], [-0.54, 2.24, 37.95], [-1.81, 1.11, 35.72], [-0.17, 0.55, 34.55], [-0.56, 2.23, 33.38], [-1.83, 1.1, 31.18], [-0.55, 2.24, 28.98], [-0.16, 0.56, 27.83], [-1.81, 1.1, 26.78], [-2.56, 4.49, 37.95], [-3.83, 3.36, 35.72], [-2.2, 2.8, 34.55], [-2.59, 4.48, 33.38], [-3.85, 3.35, 31.18], [-2.58, 4.48, 28.97], [-2.18, 2.78, 27.86], [-3.77, 3.36, 26.76], [-1.69, 7.3, 37.95], [-2.97, 6.17, 35.72], [-1.33, 5.61, 34.55], [-1.72, 7.29, 33.38], [-2.98, 6.16, 31.18], [-1.71, 7.27, 28.95], [-1.32, 5.59, 27.77], [-2.95, 6.08, 26.6], [-5.46, 3.93, 37.95], [-6.73, 2.8, 35.72], [-5.09, 2.23, 34.55], [-5.48, 3.92, 33.38], [-6.75, 2.79, 31.18], [-5.49, 3.91, 28.94], [-5.09, 2.23, 27.84], [-6.69, 2.78, 26.47], [-4.59, 6.74, 37.95], [-5.86, 5.61, 35.72], [-4.22, 5.04, 34.55], [-4.61, 6.73, 33.38], [-5.88, 5.6, 31.18], [-4.61, 6.72, 28.96], [-4.22, 5.05, 27.81], [-5.9, 5.61, 26.63], [-3.43, 1.68, 37.95], [-4.7, 0.55, 35.72], [-3.36, 7.86, 34.55], [-3.46, 1.67, 33.38], [-4.72, 0.54, 31.18], [-3.46, 1.65, 29.01], [-3.35, 7.84, 27.83], [-4.66, 0.54, 26.66], [-8.35, 3.37, 37.95], [-9.62, 2.23, 35.72], [-7.99, 1.67, 34.55], [-8.38, 3.36, 33.38], [-9.64, 2.22, 31.18], [-8.37, 3.36, 28.94], [-7.97, 1.69, 27.81], [-9.59, 2.24, 26.67], [-7.48, 6.18, 37.95], [-8.75, 5.05, 35.72], [-7.12, 4.48, 34.55], [-7.51, 6.17, 33.38], [-8.77, 5.04, 31.18], [-7.51, 6.15, 28.97], [-7.13, 4.47, 27.79], [-8.8, 5.08, 26.58], [-6.33, 1.12, 37.95], [-7.89, 7.86, 35.72], [-6.25, 7.29, 34.55], [-6.35, 1.11, 33.38], [-7.9, 7.85, 31.18], [-6.35, 1.12, 28.96], [-6.23, 7.3, 27.84], [-7.85, 7.81, 26.75], [-11.25, 2.8, 37.95], [-12.52, 1.67, 35.72], [-10.88, 1.11, 34.55], [-11.27, 2.79, 33.38], [-12.54, 1.66, 31.18], [-11.27, 2.8, 28.95], [-10.89, 1.13, 27.8], [-12.52, 1.76, 26.6], [-10.38, 5.62, 37.95], [-11.65, 4.48, 35.72], [-10.01, 3.92, 34.55], [-10.4, 5.6, 33.38], [-11.67, 4.47, 31.18], [-10.4, 5.6, 28.96], [-10.04, 3.94, 27.79], [-11.74, 4.53, 26.59], [-9.22, 0.55, 37.95], [-10.78, 7.3, 35.72], [-9.15, 6.73, 34.55], [-9.25, 0.54, 33.38], [-10.8, 7.29, 31.18], [-9.25, 0.55, 28.97], [-9.14, 6.73, 27.84], [-10.78, 7.28, 26.68], [-13.27, 5.05, 37.95], [-0.94, 3.92, 35.72], [-12.91, 3.36, 34.55], [-13.3, 5.04, 33.38], [-0.96, 3.91, 31.18], [-13.32, 5.05, 28.94], [-12.92, 3.37, 27.83], [-0.93, 3.9, 26.53], [-12.4, 7.87, 37.95], [-13.68, 6.73, 35.72], [-12.04, 6.17, 34.55], [-12.43, 7.85, 33.38], [-13.69, 6.72, 31.18], [-12.44, 7.86, 28.94], [-12.05, 6.18, 27.8], [-13.68, 6.77, 26.48]], "relaxed_positions_A": [[-4.93, 7.77, 6.85], [-6.51, 2.49, 7.77], [-1.95, 0.4, 7.94], [-2.26, 3.75, 8.09], [-1.34, 2.11, 8.46], [-4.64, 3.86, 8.55], [-1.35, 6.08, 8.58], [-4.56, 7.87, 8.55], [-3.71, 6.15, 8.95], [-3.88, 1.81, 9.22], [-6.31, 7.46, 9.25], [-6.63, 4.46, 9.85], [-1.11, 1.82, 10.29], [-1.77, 6.43, 10.83], [-4.07, 4.32, 10.88], [-4.3, 7.76, 11.21], [-3.5, 6.07, 11.46], [-6.5, 0.21, 11.54], [-3.1, 2.14, 11.64], [-6.43, 4.14, 11.68], [-5.61, 2.46, 12.06], [-5.85, 5.86, 12.26], [-1.36, 3.86, 12.28], [-1.67, 0.62, 12.97], [-3.27, 5.84, 13.27], [-3.59, 2.64, 13.96], [-5.88, 0.58, 13.98], [-6.15, 4.03, 14.2], [-5.32, 2.33, 14.53], [-1.83, 4.3, 14.63], [-5.22, 6.27, 14.69], [-1.44, 0.37, 14.8], [-0.9, 6.55, 15.12], [-0.88, 2.12, 15.35], [-3.17, 0.06, 15.36], [-3.78, 4.73, 16.05], [-5.09, 2.08, 16.35], [-5.7, 6.76, 17.04], [-1.19, 4.69, 17.06], [-1.17, 0.27, 17.28], [-0.64, 6.44, 17.61], [-3.66, 0.54, 17.71], [-0.24, 2.51, 17.77], [-3.55, 4.49, 17.88], [-2.73, 2.79, 18.2], [-3.0, 6.24, 18.43], [-5.29, 4.17, 18.44], [-5.61, 0.97, 19.13], [-0.4, 6.2, 19.43], [-0.76, 3.01, 20.13], [-3.08, 0.92, 20.19], [-3.32, 4.37, 20.41], [-2.48, 2.68, 20.68], [-5.86, 4.68, 20.81], [-2.25, 6.58, 20.87], [-5.36, 0.74, 20.94], [-4.8, 6.87, 21.41], [-4.89, 2.49, 21.51], [-0.35, 0.46, 21.46], [-0.77, 5.16, 22.32], [-2.27, 2.48, 22.53], [-2.75, 7.19, 23.21], [-5.22, 5.07, 23.38], [-5.2, 0.58, 23.39], [-4.51, 6.87, 23.54], [-0.73, 1.03, 23.8], [-4.22, 2.93, 23.86], [0.04, 5.0, 24.09], [-6.54, 2.83, 24.39], [-7.51, 6.33, 25.41], [-2.68, 4.5, 25.47], [-4.64, 6.73, 25.5], [-11.73, 7.77, 6.85], [-13.31, 2.49, 7.77], [-8.76, 0.4, 7.94], [-9.07, 3.75, 8.09], [-8.14, 2.11, 8.46], [-11.44, 3.86, 8.55], [-8.16, 6.08, 8.58], [-11.37, 7.87, 8.55], [-10.51, 6.15, 8.95], [-10.69, 1.81, 9.22], [-13.11, 7.46, 9.25], [-13.43, 4.46, 9.85], [-7.91, 1.82, 10.29], [-8.57, 6.43, 10.83], [-10.87, 4.32, 10.88], [-11.1, 7.76, 11.21], [-10.31, 6.07, 11.46], [-13.3, 0.21, 11.54], [-9.91, 2.14, 11.64], [-13.24, 4.14, 11.68], [-12.41, 2.46, 12.06], [-12.66, 5.86, 12.26], [-8.16, 3.86, 12.28], [-8.47, 0.62, 12.97], [-10.07, 5.84, 13.27], [-10.39, 2.64, 13.96], [-12.68, 0.58, 13.98], [-12.95, 4.03, 14.2], [-12.13, 2.33, 14.53], [-8.64, 4.3, 14.63], [-12.02, 6.27, 14.69], [-8.24, 0.37, 14.8], [-7.7, 6.55, 15.12], [-7.69, 2.12, 15.35], [-9.97, 0.06, 15.36], [-10.59, 4.73, 16.05], [-11.89, 2.08, 16.35], [-12.51, 6.76, 17.04], [-7.99, 4.69, 17.06], [-7.97, 0.27, 17.28], [-7.44, 6.44, 17.61], [-10.46, 0.54, 17.71], [-7.04, 2.51, 17.77], [-10.35, 4.49, 17.88], [-9.53, 2.79, 18.2], [-9.8, 6.24, 18.43], [-12.09, 4.17, 18.44], [-12.41, 0.97, 19.13], [-7.21, 6.2, 19.43], [-7.51, 3.04, 20.1], [-9.74, 0.91, 20.11], [-10.05, 4.38, 20.32], [-9.27, 2.66, 20.63], [-12.55, 4.64, 20.79], [-9.24, 6.59, 20.96], [-12.17, 0.69, 20.96], [-11.69, 6.86, 21.02], [-11.49, 2.47, 21.39], [-7.09, 0.38, 21.45], [-7.68, 5.26, 22.48], [-8.91, 2.49, 22.47], [-9.82, 7.3, 23.18], [-11.71, 4.87, 23.16], [-11.98, 0.72, 23.27], [-11.63, 6.85, 24.15], [-7.72, 0.68, 23.75], [-10.86, 2.79, 23.75], [-7.34, 4.6, 24.24], [-13.06, 3.23, 25.09], [-13.82, 6.88, 24.6], [-8.71, 3.54, 25.33], [-10.39, 5.74, 25.52], [-0.55, 2.27, 38.03], [-1.82, 1.13, 35.81], [-0.19, 0.57, 34.63], [-0.58, 2.26, 33.47], [-1.84, 1.12, 31.26], [-0.54, 2.29, 29.05], [-0.15, 0.59, 27.89], [-1.8, 1.11, 26.88], [-2.58, 4.52, 38.03], [-3.85, 3.38, 35.81], [-2.22, 2.82, 34.63], [-2.6, 4.51, 33.47], [-3.87, 3.37, 31.26], [-2.58, 4.53, 29.04], [-2.17, 2.83, 27.93], [-3.74, 3.37, 26.81], [-1.71, 7.33, 38.03], [-2.98, 6.2, 35.81], [-1.35, 5.63, 34.63], [-1.74, 7.32, 33.47], [-3.0, 6.19, 31.26], [-1.72, 7.3, 29.02], [-1.31, 5.62, 27.8], [-2.97, 6.13, 26.67], [-5.47, 3.96, 38.03], [-6.75, 2.82, 35.81], [-5.11, 2.26, 34.63], [-5.5, 3.94, 33.47], [-6.76, 2.81, 31.26], [-5.5, 3.94, 29.0], [-5.1, 2.26, 27.89], [-6.65, 2.79, 26.51], [-4.61, 6.77, 38.03], [-5.88, 5.63, 35.81], [-4.24, 5.07, 34.63], [-4.63, 6.76, 33.47], [-5.89, 5.62, 31.26], [-4.62, 6.74, 29.04], [-4.23, 5.07, 27.86], [-5.91, 5.66, 26.71], [-3.45, 1.71, 38.03], [-4.72, 0.57, 35.81], [-3.37, 7.88, 34.63], [-3.47, 1.69, 33.47], [-4.74, 0.56, 31.26], [-3.47, 1.69, 29.06], [-3.37, 7.86, 27.89], [-4.67, 0.58, 26.73], [-8.37, 3.39, 38.03], [-9.64, 2.26, 35.81], [-8.0, 1.7, 34.63], [-8.39, 3.38, 33.47], [-9.66, 2.25, 31.26], [-8.36, 3.4, 28.99], [-7.96, 1.72, 27.86], [-9.59, 2.32, 26.74], [-7.5, 6.2, 38.03], [-8.77, 5.07, 35.81], [-7.14, 4.51, 34.63], [-7.53, 6.19, 33.47], [-8.79, 5.06, 31.26], [-7.51, 6.18, 29.05], [-7.14, 4.49, 27.82], [-8.86, 5.15, 26.65], [-6.34, 1.14, 38.03], [-7.9, 7.88, 35.81], [-6.27, 7.32, 34.63], [-6.37, 1.13, 33.47], [-7.92, 7.87, 31.26], [-6.35, 1.15, 29.02], [-6.24, 7.32, 27.9], [-7.85, 7.84, 26.81], [-11.26, 2.83, 38.03], [-12.53, 1.7, 35.81], [-10.9, 1.13, 34.63], [-11.29, 2.82, 33.47], [-12.55, 1.69, 31.26], [-11.27, 2.85, 29.02], [-10.9, 1.2, 27.86], [-12.54, 1.83, 26.67], [-10.39, 5.64, 38.03], [-11.67, 4.51, 35.81], [-10.03, 3.95, 34.63], [-10.42, 5.63, 33.47], [-11.68, 4.5, 31.26], [-10.41, 5.64, 29.03], [-10.05, 3.99, 27.86], [-11.71, 4.63, 26.62], [-9.24, 0.58, 38.03], [-10.8, 7.32, 35.81], [-9.16, 6.76, 34.63], [-9.26, 0.57, 33.47], [-10.81, 7.31, 31.26], [-9.26, 0.6, 29.03], [-9.16, 6.78, 27.92], [-10.78, 7.38, 26.74], [-13.29, 5.08, 38.03], [-0.96, 3.95, 35.81], [-12.92, 3.38, 34.63], [-13.31, 5.07, 33.47], [-0.97, 3.94, 31.26], [-13.31, 5.09, 28.99], [-12.91, 3.42, 27.85], [-0.96, 3.91, 26.61], [-12.42, 7.89, 38.03], [-13.69, 6.76, 35.81], [-12.06, 6.2, 34.63], [-12.45, 7.88, 33.47], [-13.71, 6.75, 31.26], [-12.44, 7.91, 29.01], [-12.05, 6.24, 27.86], [-13.69, 6.81, 26.57]], "largest_force_eV_per_A": 0.068}, "notes_on_the_results": {"warnings": ["LaNbO₄'s bare levels, and so the dipole, are those of its partly filled plane, and may be far from a real surface's. So may the line-up, where the crystals hardly bond.", "The joined cell has rearranged, moving an atom of O in LaNbO₄ by 1.3 Å, and another search could end elsewhere.", "The crystals have begun to react or mix, and the values include that. These atoms have lost at least half of their shortest bonds to their own crystal, and are bonded to the other: 1 O of LaNbO₄ (from Nb to Ti)."]}, "run_times": ["structure search with the learned potential PET-MAD and D3 (256 atoms): 643 s on 16 vCPUs (AMD EPYC).", "r²SCAN+rVV10 potentials and edges of a bulk crystal in our DFT code (12 atoms): 7 s on 16 vCPUs (AMD EPYC).", "HSE06 band edges of a bulk crystal in our DFT code (12 atoms): 18 s on 16 vCPUs (Intel Xeon).", "r²SCAN+rVV10 relaxation of a slab in our DFT code, 3 runs (112 to 256 atoms): 159 to 1,581 s each on 16 vCPUs (Intel Xeon).", "r²SCAN+rVV10 single point of a slab in our DFT code (256 atoms): 595 s on 60 vCPUs (Intel Xeon).", "r²SCAN+rVV10 single point of a slab in our DFT code, 2 runs (112 to 144 atoms): 163 to 222 s each on 16 vCPUs (Intel Xeon)."]}